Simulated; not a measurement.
{"series": "Selective deposition: MoO₂Cl₂ [dichlorodioxomolybdenum] on a layer of each inhibitor on bare NiAl(110)", "what_changes": "the inhibitor", "about": "These values are gathered from the members' own records, and the series may have further members that aren't given here. A pair of members is compared in the methods that have both. The methods disagree on it if two put it in opposite orders, each by more than any stated margin, and it's otherwise too close to tell if one is within that margin. Signs are counted likewise. A percentage is null where the mean size is within the margin. Agreement between methods doesn't show that they're right.", "quantities": [{"quantity": "the whole precursor's adsorption energy on the full layer, in eV", "methods_and_checks": ["Plane-wave PAW DFT on slabs in the DFT code. Learned potentials proposed the structures, r²SCAN+rVV10 converged them, and any other method is a single point on those. Energies have no zero-point terms. Each member has the fastest of its searched reactions, by transition-state theory at 250 °C and 10 Pa, so the sort can change along the series. A product can fall back until its by-product leaves, or until a further step uses it up, which is assumed to take a second. An H atom that splits off an arriving molecule on a metal is assumed not to return. The layer is one packing in a small periodic cell, on an ideal slab, and a missing molecule repeats in every cell. A real layer has a range of gaps, and boundaries and dirt, and can spread aside to make room. A co-reactant can also change it, as by hydrolysing a silane's remaining ligands. So these numbers don't say whether a real film grows. No barrier in a layer has been checked against a measurement. Forty cases on layers were searched again, from another seed and with twice the effort. In r²SCAN+rVV10, 76 bound states moved by 0.06 eV on average (5% of the binding), and three were lower by 0.2 to 0.9 eV. 126 reactions' tops moved by 0.15 eV (13% of their mean distance from the gas's level): 12 were lower by 0.2 to 1.3 eV, and 14 higher by 0.2 to 1.0. So the fastest rate at 250 °C moved over a hundredfold on 17 of 75 faces. Both searches share their potentials and their rules for sites, and can miss the same path. These are calculated steps on ideal slabs, and no forecast of whether or where a film grows, even where the methods agree. A rule that we built on such steps called 22 of 50 published cases of selective deposition rightly (44%), where always saying “no selectivity” gets 25."], "members": [{"member": "aniline", "note": "It binds more strongly beyond a barrier to its entry.", "r²SCAN+rVV10": -0.38, "rev-vdW-DF2": -0.35, "optB88-vdW": -0.48}]}, {"quantity": "the energy of the fastest reaction's top on the full layer, from the reactants, in eV"}, {"quantity": "the whole precursor's adsorption energy on the layer with one molecule missing, in eV", "methods_and_checks": ["Plane-wave PAW DFT on slabs in the DFT code. Learned potentials proposed the structures, r²SCAN+rVV10 converged them, and any other method is a single point on those. Energies have no zero-point terms. Each member has the fastest of its searched reactions, by transition-state theory at 250 °C and 10 Pa, so the sort can change along the series. A product can fall back until its by-product leaves, or until a further step uses it up, which is assumed to take a second. An H atom that splits off an arriving molecule on a metal is assumed not to return. The layer is one packing in a small periodic cell, on an ideal slab, and a missing molecule repeats in every cell. A real layer has a range of gaps, and boundaries and dirt, and can spread aside to make room. A co-reactant can also change it, as by hydrolysing a silane's remaining ligands. So these numbers don't say whether a real film grows. No barrier in a layer has been checked against a measurement. Forty cases on layers were searched again, from another seed and with twice the effort. In r²SCAN+rVV10, 76 bound states moved by 0.06 eV on average (5% of the binding), and three were lower by 0.2 to 0.9 eV. 126 reactions' tops moved by 0.15 eV (13% of their mean distance from the gas's level): 12 were lower by 0.2 to 1.3 eV, and 14 higher by 0.2 to 1.0. So the fastest rate at 250 °C moved over a hundredfold on 17 of 75 faces. Both searches share their potentials and their rules for sites, and can miss the same path. These are calculated steps on ideal slabs, and no forecast of whether or where a film grows, even where the methods agree. A rule that we built on such steps called 22 of 50 published cases of selective deposition rightly (44%), where always saying “no selectivity” gets 25."], "members": [{"member": "aniline", "r²SCAN+rVV10": -2.36, "rev-vdW-DF2": -1.93, "optB88-vdW": -2.15}]}]}